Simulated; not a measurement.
{"material": "MgNi2Sn", "structure_type": "space group Fm-3m", "space_group": "Fm-3m (225)", "method": "Plane-wave PAW DFT, on a perfect, fully ordered crystal. r²SCAN, PBEsol and RPBE each relaxed it at 0 K within its space group, and searched its primitive cell for a lower electronic or magnetic state. Each keeps its own lattice. The main method is r²SCAN, whose lattice and moments any further method takes, with no such search. Spin–orbit coupling is left out unless it's named. The values are thermal means at 295 K over the interpolated bands' Fermi surface, of both spins. ρλ is the resistivity times the mean free path if every state has the same path, and at equal specularity and reflection a lower one usually means that walls and grain boundaries cost less. Its mean is that of the mean conductivity. The ballistic conductance is per area of the named plane. Sheets are counted in the double-zone scheme where the space group sticks bands together. A separate HSE06 run did search for a lower state, and the doubts give its result. These values have no lab check of their own.", "conventional_cell_by_method": {"r²SCAN": {"a_A": 6.11}, "PBEsol": {"a_A": 6.0919}, "RPBE": {"a_A": 6.2429}}, "primitive_cell_in_r²SCAN": {"vectors_A": [[0.0, 3.055, 3.055], [3.055, 0.0, 3.055], [3.055, 3.055, 0.0]], "fractional_sites": [["Mg", 0.0, 0.0, 0.0], ["Ni", 0.25, 0.25, 0.25], ["Ni", 0.75, 0.75, 0.75], ["Sn", 0.5, 0.5, 0.5]]}, "by_method": {"r²SCAN": {"rho_lambda_1e-16_ohm_m2": 8.21, "ballistic_conductance_1e15_S_m2": {"(001)": 0.902, "(110)": 0.912, "(111)": 0.933, "mean over all planes": 0.913}, "area_of_both_spins_per_A2": 37.2, "mean_speed_1e5_m_s": 7.16, "states_per_eV_and_atom": 0.472}, "PBEsol": {"rho_lambda_1e-16_ohm_m2": 8.13, "ballistic_conductance_1e15_S_m2": {"(001)": 0.915, "(110)": 0.921, "(111)": 0.94, "mean over all planes": 0.923}, "area_of_both_spins_per_A2": 37.6, "mean_speed_1e5_m_s": 7.0, "states_per_eV_and_atom": 0.482}, "RPBE": {"rho_lambda_1e-16_ohm_m2": 8.51, "ballistic_conductance_1e15_S_m2": {"(001)": 0.877, "(110)": 0.879, "(111)": 0.896, "mean over all planes": 0.882}, "area_of_both_spins_per_A2": 35.9, "mean_speed_1e5_m_s": 6.61, "states_per_eV_and_atom": 0.527}, "r²SCAN with spin–orbit coupling": {"rho_lambda_1e-16_ohm_m2": 8.23, "ballistic_conductance_1e15_S_m2": {"(001)": 0.9, "(110)": 0.91, "(111)": 0.932, "mean over all planes": 0.912}, "area_of_both_spins_per_A2": 37.2, "mean_speed_1e5_m_s": 7.1, "states_per_eV_and_atom": 0.475}, "LAK": {"rho_lambda_1e-16_ohm_m2": 8.24, "ballistic_conductance_1e15_S_m2": {"(001)": 0.892, "(110)": 0.909, "(111)": 0.934, "mean over all planes": 0.91}, "area_of_both_spins_per_A2": 37.1, "mean_speed_1e5_m_s": 6.99, "states_per_eV_and_atom": 0.484}, "TASK": {"rho_lambda_1e-16_ohm_m2": 8.24, "ballistic_conductance_1e15_S_m2": {"(001)": 0.897, "(110)": 0.909, "(111)": 0.929, "mean over all planes": 0.91}, "area_of_both_spins_per_A2": 37.1, "mean_speed_1e5_m_s": 7.47, "states_per_eV_and_atom": 0.452}, "HSE06": {"rho_lambda_1e-16_ohm_m2": 8.18, "ballistic_conductance_1e15_S_m2": {"(001)": 0.906, "(110)": 0.91, "(111)": 0.935, "mean over all planes": 0.917}, "area_of_both_spins_per_A2": 37.4, "mean_speed_1e5_m_s": 9.77, "states_per_eV_and_atom": 0.342}}, "mean_rho_lambda": {"range_across_methods_as_percent_of_their_mean": 4.6, "over_copper's_in_the_same_functional": {"r²SCAN": 1.25, "PBEsol": 1.25, "RPBE": 1.23, "r²SCAN with spin–orbit coupling": 1.25, "LAK": 1.25, "TASK": 1.25, "HSE06": 1.24}}, "sheets_in_r²SCAN_at_0_K_with_at_least_1_percent_of_the_area": [{"copies": 1, "form": "open", "percent_of_the_area": 47.0, "mean_speed_1e5_m_s": 7.28}, {"copies": 1, "form": "open", "percent_of_the_area": 41.0, "mean_speed_1e5_m_s": 6.12}, {"copies": 1, "form": "closed, around holes", "percent_of_the_area": 12.0, "mean_speed_1e5_m_s": 10.3}], "percent_of_the_projected_states_within_0.1_eV_of_the_Fermi_level_in_r²SCAN": {"Mg s": 2, "Mg p": 1, "Ni s": 5, "Ni p": 5, "Ni d": 61, "Sn s": 3, "Sn p": 23}, "notes_on_the_results": {"doubts": ["In HSE06 the program warned of a possible lower state, with a gap or unpaired spins, though true metals can get that warning too. A search of the primitive cell found none."]}, "run_times": ["r²SCAN relaxation of the crystal, with a search for lower electronic states, in the DFT code (4 atoms): 48 s on 32 vCPUs (Intel Xeon).", "PBEsol relaxation of the crystal, with a search for lower electronic states, in the DFT code (4 atoms): 36 s on 32 vCPUs (Intel Xeon).", "RPBE relaxation of the crystal, with a search for lower electronic states, in the DFT code (4 atoms): 56 s on 32 vCPUs (Intel Xeon).", "r²SCAN Fermi surface, in the DFT code (4 atoms): 14 s on 16 vCPUs (AMD EPYC 9755).", "PBEsol Fermi surface, in the DFT code (4 atoms): 7 s on 16 vCPUs (Intel Xeon 6975P-C).", "RPBE Fermi surface, in the DFT code (4 atoms): 5 s on 16 vCPUs (AMD EPYC).", "r²SCAN with spin–orbit coupling Fermi surface, in the DFT code (4 atoms): 18 s on 16 vCPUs (Intel Xeon 6975P-C).", "LAK Fermi surface, in the DFT code (4 atoms): 12 s on 16 vCPUs (Intel Xeon 6975P-C).", "TASK Fermi surface, in the DFT code (4 atoms): 9 s on 16 vCPUs (Intel Xeon 6975P-C).", "HSE06 Fermi surface, in the DFT code (4 atoms): 13 s on 16 vCPUs (AMD EPYC 9R45).", "HSE06 Fermi surface after a search for lower electronic states, in the DFT code (4 atoms): 204 s on 16 vCPUs (Intel Xeon)."]}